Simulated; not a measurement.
{"series": "Single impacts of Ar at 50 eV on bare W(110), at 75° from the normal", "what_changes": "the aim, and with it the azimuth", "about": "These values are gathered from the members' own records, and the series may have further members that aren't given here. A pair of members is compared in the methods that have both. The methods disagree on it if two put it in opposite orders, each by more than any stated margin, and it's otherwise too close to tell if one is within that margin. Signs are counted likewise. A percentage is null where the mean size is within the margin. Agreement between methods doesn't show that they're right.", "quantities": [{"quantity": "the share of its energy that the projectile takes away, in %", "methods_and_checks": ["Each value is from one trajectory of a neutral atom into a slab at rest, by Born–Oppenheimer dynamics in VASP in the functional that is named. In r²SCAN this method passed our check against measured scattering and trapping of noble gases on Pt and W, which doesn't test damage or sputtering. The periodic cells are small, which can change what leaves and the damage. Such cells were tested against much larger ones with Ar, on a learned potential. Where either cell lost an atom off its top, both lost as many in about 70%. The counts of broken bonds differed by 28% of their mean. Bonds are judged by distance."], "members": [{"member": "point 1 of an evenly scattered sequence", "note": "In r²SCAN: The Ar is reflected, and keeps 49.14 eV (98.3% of its energy). Nothing else leaves within 225 fs. No bond is left broken or new. Its own record lists a doubt.", "r²SCAN": 98.3}, {"member": "point 2 of an evenly scattered sequence", "note": "In r²SCAN: The Ar is reflected, and keeps 49.02 eV (98.0% of its energy). Nothing else leaves within 217 fs. No bond is left broken or new. Its own record lists a doubt.", "r²SCAN": 98.0}]}, {"quantity": "the projectile's greatest depth beneath the host's highest atom, in Å", "methods_and_checks": ["Each value is from one trajectory of a neutral atom into a slab at rest, by Born–Oppenheimer dynamics in VASP in the functional that is named. In r²SCAN this method passed our check against measured scattering and trapping of noble gases on Pt and W, which doesn't test damage or sputtering."], "members": [{"member": "point 1 of an evenly scattered sequence", "note": "Its own record lists a doubt.", "r²SCAN": -1.9}, {"member": "point 2 of an evenly scattered sequence", "note": "Its own record lists a doubt.", "r²SCAN": -1.79}]}, {"quantity": "the greatest kinetic energy of any of the slab's atoms, in eV", "methods_and_checks": ["Each value is from one trajectory of a neutral atom into a slab at rest, by Born–Oppenheimer dynamics in VASP in the functional that is named. In r²SCAN this method passed our check against measured scattering and trapping of noble gases on Pt and W, which doesn't test damage or sputtering."], "members": [{"member": "point 1 of an evenly scattered sequence", "note": "Its own record lists a doubt.", "r²SCAN": 0.24}, {"member": "point 2 of an evenly scattered sequence", "note": "Its own record lists a doubt.", "r²SCAN": 0.29}]}, {"quantity": "the potential energy at the step with the greatest force on the projectile, in eV", "methods_and_checks": ["Single points in VASP on structures from one r²SCAN trajectory for each member, counted from the slab at rest and the projectile far away. All the methods share those structures, and what an impact leaves is partly chance, so their agreement doesn't make a jump between members a trend. No such energy has been checked against a measurement."], "members": [{"member": "point 1 of an evenly scattered sequence", "note": "Its own record lists a doubt.", "r²SCAN": 3.08, "r²SCAN+rVV10": 2.88, "PBEsol": 2.7, "RPBE": 3.63}, {"member": "point 2 of an evenly scattered sequence", "note": "Its own record lists a doubt.", "r²SCAN": 3.7, "r²SCAN+rVV10": 3.49, "PBEsol": 3.25, "RPBE": 4.36}], "agreement": {"margin": 0.2, "all methods": {"on_each_member's_sign": {"agree": 2, "disagree": 0}, "on_each_pair's_order": {"agree": 1, "disagree": 0}}, "r²SCAN+rVV10 against r²SCAN": {"on_each_member's_sign": {"agree": 2, "disagree": 0}, "on_each_pair's_order": {"agree": 1, "disagree": 0}, "mean_difference": -0.205, "mean_absolute_difference_as_percent_of_the_mean_size": 6.0, "mean_absolute_difference_in_changes_between_members_as_percent_of_their_mean_size": 1.6}, "PBEsol against r²SCAN": {"on_each_member's_sign": {"agree": 2, "disagree": 0}, "on_each_pair's_order": {"agree": 1, "disagree": 0}, "mean_difference": -0.415, "mean_absolute_difference_as_percent_of_the_mean_size": 12.2, "mean_absolute_difference_in_changes_between_members_as_percent_of_their_mean_size": 11.3}, "RPBE against r²SCAN": {"on_each_member's_sign": {"agree": 2, "disagree": 0}, "on_each_pair's_order": {"agree": 1, "disagree": 0}, "mean_difference": 0.605, "mean_absolute_difference_as_percent_of_the_mean_size": 17.8, "mean_absolute_difference_in_changes_between_members_as_percent_of_their_mean_size": 17.7}}}]}